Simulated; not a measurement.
{"series": "Adsorption of compounds of Hf on Mo(110), with half a layer of O in threefold hollows (2×1), beyond DFT", "what_changes": "the ligands", "about": "These values are gathered from the members' own records, and the series may have further members that aren't given here. A pair of members is compared in the methods that have both. The methods disagree on it if two put it in opposite orders, each by more than any stated margin, and it's otherwise too close to tell if one is within that margin. Signs are counted likewise. A percentage is null where the mean size is within the margin. Agreement between methods doesn't show that they're right.", "quantities": [{"quantity": "adsorption energy, in eV", "methods_and_checks": ["Plane-wave PAW DFT, with one adsorbate in a periodic slab's cell. A learned potential proposed the poses, r²SCAN+rVV10 relaxed the best, and the other functionals took its lowest structure, which they relaxed again on metals and left as it was elsewhere, so another form may be lower in them. Each value is for the lowest structure found in which the adsorbate stays whole, counted from the clean slab and the free adsorbate, and is negative for binding. A member that reacted in every start, or in effect in its lowest structure, is missing. Reactions weren't searched for and no barrier was calculated, so a member with no remark on a lower product may be only metastable too. Members can also differ in their cell, as each one's coverage shows, and unlike surfaces in their slab's thickness and in how fully they're ended. The methods beyond DFT are single points on r²SCAN+rVV10's structures. The RPA takes the whole slab and PBEsol's orbitals, and rSE adds renormalised single excitations. A CCSD(T)-corrected value is RPA+rSE's on the slab, or failing that r²SCAN+rVV10's, plus CCSD(T)'s difference from it on a capped cluster."], "members": [{"member": "HfCl4", "note": "0.9 per nm²; Hf bonded to the surface's O at 2.16 Å; the search also met a lower product of a reaction, at -2.80 eV in r²SCAN+rVV10; in r²SCAN+rVV10 its class is unchecked against measurements; in RPA its class is unchecked against measurements", "RPA": -2.3, "r²SCAN+rVV10": -2.45, "rev-vdW-DF2": -2.06, "vdW-DF2": -1.59}, {"member": "Hf(NMe2)4", "note": "0.9 per nm²; Hf bonded to the surface's O at 2.18 Å, with 1 Hf–N bond much stretched; the search also met a lower product of a reaction, at -3.79 eV in r²SCAN+rVV10; in r²SCAN+rVV10 its class is unchecked against measurements; its own record has a doubt; in RPA its class is unchecked against measurements", "RPA": -3.15, "r²SCAN+rVV10": -3.36, "rev-vdW-DF2": -2.78, "vdW-DF2": -2.11}], "agreement": {"margin": 0.05, "all methods": {"on_each_member's_sign": {"agree": 2, "disagree": 0}, "on_each_pair's_order": {"agree": 1, "disagree": 0}}, "r²SCAN+rVV10 against RPA": {"on_each_member's_sign": {"agree": 2, "disagree": 0}, "on_each_pair's_order": {"agree": 1, "disagree": 0}, "mean_difference": -0.18, "mean_absolute_difference_as_percent_of_the_mean_size": 6.6, "mean_absolute_difference_in_changes_between_members_as_percent_of_their_mean_size": 7.1}, "rev-vdW-DF2 against RPA": {"on_each_member's_sign": {"agree": 2, "disagree": 0}, "on_each_pair's_order": {"agree": 1, "disagree": 0}, "mean_difference": 0.305, "mean_absolute_difference_as_percent_of_the_mean_size": 11.2, "mean_absolute_difference_in_changes_between_members_as_percent_of_their_mean_size": 15.3}, "vdW-DF2 against RPA": {"on_each_member's_sign": {"agree": 2, "disagree": 0}, "on_each_pair's_order": {"agree": 1, "disagree": 0}, "mean_difference": 0.875, "mean_absolute_difference_as_percent_of_the_mean_size": 32.1, "mean_absolute_difference_in_changes_between_members_as_percent_of_their_mean_size": 38.8}}}]}